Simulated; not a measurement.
{"material": "I4₁/amd ZrSiO₄(110) on R-3m RbHoS₂(10-14)", "family": "junctions of semiconductors and insulators", "design": {"substrate": "RbHoS2", "film": "ZrSiO4", "fit": 1}, "method": "One abrupt interface between two stoichiometric slabs in vacuum, at 0 K, with the film strained to the substrate. Indices are on the axes of each space group's standard setting. Each crystal was relaxed beforehand in r²SCAN+rVV10 in VASP. The learned potential PET-MAD ranked its faces and endings, and with D3 chose the arrangement, and but for magnetic metals and some other magnets set the film's thinning and inner displacements and each slab's far face, which DFT holds as they are. r²SCAN+rVV10 in our DFT code (PAW, 480 eV, dipole correction) relaxed up to 6 Å on each side of the interface, and the same atoms of each slab alone, for up to three pairs of endings. The values are those of the pair with the highest work of separation less the cost of its two cuts, which is the potential's less what the bare slabs gain in DFT. Band edges are those of the unstrained bulk crystals in HSE06, plus any spin–orbit shift from r²SCAN in VASP, lined up by the atoms' potentials in each slab's middle, and followed to the interface along any field there.", "check_against_measurements": {"summary": "The valence offsets were compared with published measurements on 103 pairs, whatever face was measured, and the conduction offsets on 40, many of them derived from measured gaps. They were 0.91 and 0.93 eV off (root mean square). Half of the valence offsets were within 0.38 eV, but 19 missed by over 1 eV, and the worst by 3.9 eV. Sorted afterwards, those with a face that is said to be made neutral by a partly filled plane, or with a warning of a field, did no better than predicting no change, and those with a gap of over 6 eV were about 1.2 eV off. The work and the dipole are unchecked. About a fifth of the library was added after this comparison: most of its magnets, ordered alloys and semimetals, every crystal of over 24 atoms, and those with Pr, Nd or a noble gas.", "properties": {"valence offset": {"bar": "missed, with a mean error in a change of 0.92 eV, against a bar of 0.35 and 1.76 for predicting no change", "least_change_taken_as_resolved": "0.95 eV"}, "conduction offset": {"bar": "missed, with a mean error in a change of 0.70 eV, against a bar of 0.35 and 1.42 for predicting no change", "least_change_taken_as_resolved": "0.95 eV"}}}, "known_limit": "Where our DFT code holds a lanthanide's 4f shell in the core, it uses pslibrary's PAW files with an added f projector. That projector was set by agreement with VASP, so a repeat in VASP isn't wholly independent.", "warnings": ["The 4f electrons of Ho are held in the core, as for a trivalent atom, by pslibrary's PAW files with an added f projector that was set by agreement with VASP.", "Nothing tests how far the two crystals would react in time, or whether this interface could be grown. Other faces, endings or oxygen contents can give very different values."], "substrate": {"formula": "RbHoS2", "space_group": "R-3m", "lattice_lengths_A": [4.022, 4.022, 22.815], "face": "(10-14)", "cells_in_the_ending": 1, "outer_planes_before_relaxing": "RbHoS, S at 0.5 Å, RbHoS at 3.1 Å", "on_the_relaxed_bare_face": "each element's outermost atom lies at a depth of 0.0 Å for Rb, 0.1 Å for S and 0.5 Å for Ho", "hse06_gap_eV": 3.16, "r2scan_rvv10_gap_without_spin_orbit_coupling_eV": 2.62, "spin_orbit_coupling_included": true, "bare_ionisation_energy_eV": 5.15, "bare_electron_affinity_eV": 2.0}, "film": {"formula": "ZrSiO4", "space_group": "I4_1/amd", "lattice_lengths_A": [6.605, 6.605, 5.99], "face": "(110)", "cells_in_the_ending": 1, "outer_planes_before_relaxing": "O₂, ZrSi at 0.9 Å, O₂ at 1.7 Å, O₂ at 2.3 Å", "on_the_relaxed_bare_face": "each element's outermost atom lies at a depth of 0.0 Å for O, 0.8 Å for Si and 1.0 Å for Zr", "note": "The lattice lengths are the unstrained crystal's, and the bare levels the strained film's.", "hse06_gap_eV": 6.49, "r2scan_rvv10_gap_without_spin_orbit_coupling_eV": 5.27, "spin_orbit_coupling_included": true, "bare_ionisation_energy_eV": 9.2, "bare_electron_affinity_eV": 2.71}, "fit": "4 cells of ZrSiO₄(110) on 3 of RbHoS₂(10-14), with [1-10] along [20-2-1], in 107.5 Å² and 276 atoms; the film is strained by +0.7% and −4.6% in the plane and +2.9% along its normal", "values": {"valence_offset_eV": -3.13, "conduction_offset_eV": 0.2, "work_of_separation_J_per_m2": 0.48, "shortest_distance_across_A": 2.42, "interface_dipole_eV": 0.91, "alignment": "straddling (type I), with the lower conduction edge in RbHoS₂ and the higher valence edge in RbHoS₂"}, "standard_errors": {}, "definitions": {"valence_offset_eV": "The film's valence edge less the substrate's.", "conduction_offset_eV": "The film's conduction edge less the substrate's.", "work_of_separation_J_per_m2": "The energy to part the interface into two relaxed slabs, with the film still strained.", "shortest_distance_across_A": "The shortest distance between an atom of the substrate and one of the film.", "interface_dipole_eV": "How far joining raises the film's levels against the substrate's, from where a common vacuum level puts them."}, "search": ["the learned potential PET-MAD, with D3's dispersion, relaxed 32 placings, and has a work of separation of 0.57 J/m² for this one", "RbHoS₂ ends, before relaxing and in one cell of its face, in RbHoS, S at 0.5 Å, RbHoS at 3.1 Å", "ZrSiO₄ ends, before relaxing and in one cell of its face, in O₂, ZrSi at 0.9 Å, O₂ at 1.7 Å, O₂ at 2.3 Å", "the potential has no spin, and was given Y in place of Ho"], "other_endings": [], "bonding": "shortest distance across 2.42 Å (O–Ho, the film's atom first); contacts within 1.17 times their covalent radii and 0.7 Å of both atoms' shortest: O–Ho 3.7 per nm² at 2.42–2.71 Å, Zr–S 0.9 per nm² at 2.54 Å, O–Rb 3.7 per nm² at 2.72–3.12 Å, Si–Ho 0.9 per nm² at 3.22 Å, Zr–Rb 0.9 per nm² at 3.57 Å", "structure": {"cell_A": [[0.0, 8.911, 0.0], [-12.067, 0.0, 0.0], [0.0, 0.0, 53.76]], "symbols": "S Rb Ho S S Rb Ho S S Rb Ho S S Rb Ho S S Rb Ho S S Rb Ho S S Rb Ho S S Rb Ho S S Rb Ho S S Rb Ho S S Rb Ho S S Rb Ho S S Rb Ho S S Rb Ho S S Rb Ho S S Rb Ho S S Rb Ho S S Rb Ho S S Rb Ho S S Rb Ho S S Rb Ho S O O Zr Si O O O O Zr Si O O O O Zr Si O O O O Zr Si O O O O Zr Si O O O O Zr Si O O O O Zr Si O O O O Zr Si O O O O Zr Si O O O O Zr Si O O O O Zr Si O O O O Zr Si O O O O Zr Si O O O O Zr Si O O O O Zr Si O O O O Zr Si O O O O Zr Si O O O O Zr Si O O O O Zr Si O O O O Zr Si O O O O Zr Si O O O O Zr Si O O O O Zr Si O O O O Zr Si O O O O Zr Si O O O O Zr Si O O O O Zr Si O O O O Zr Si O O O O Zr Si O O O O Zr Si O O O O Zr Si O O O O Zr Si O O", "substrate_atoms": 84, "positions_from_the_learned_potential_A": [[-6.03, 0.57, 7.23], [-4.02, 6.81, 7.19], [-4.02, 2.3, 7.67], [-6.03, 4.21, 7.66], [-4.02, 2.39, 10.31], [-6.03, 8.68, 10.41], [-6.03, 4.3, 10.42], [-4.02, 6.14, 10.63], [-6.03, 4.25, 13.2], [-4.02, 1.65, 13.43], [-4.02, 6.1, 13.43], [-6.03, 7.96, 13.66], [-4.02, 6.06, 16.18], [-6.03, 3.46, 16.41], [-6.03, 7.92, 16.41], [-4.02, 0.86, 16.63], [-6.03, 7.88, 19.15], [-4.02, 5.28, 19.38], [-4.02, 0.82, 19.38], [-6.03, 2.68, 19.61], [-4.04, 0.74, 22.1], [-6.08, 7.09, 22.44], [-6.03, 2.68, 22.44], [-4.02, 4.56, 22.6], [-5.95, 2.67, 25.11], [-8.07, 8.89, 25.41], [-3.86, 4.47, 25.38], [-6.01, 5.93, 26.62], [-2.01, 0.57, 7.23], [-12.06, 6.81, 7.19], [-0.0, 2.3, 7.67], [-2.01, 4.21, 7.66], [-12.07, 2.39, 10.31], [-2.01, 8.68, 10.41], [-2.01, 4.3, 10.42], [-0.0, 6.14, 10.63], [-2.01, 4.25, 13.2], [-0.0, 1.65, 13.43], [-0.0, 6.1, 13.43], [-2.01, 7.96, 13.66], [-0.0, 6.06, 16.18], [-2.01, 3.46, 16.41], [-2.01, 7.92, 16.41], [-0.0, 0.86, 16.63], [-2.01, 7.88, 19.15], [-0.0, 5.28, 19.38], [-0.0, 0.82, 19.38], [-2.01, 2.68, 19.61], [-12.05, 0.76, 22.1], [-1.95, 7.09, 22.38], [-2.03, 2.61, 22.38], [-0.02, 4.44, 22.53], [-2.06, 2.51, 25.07], [-4.13, 8.89, 25.3], [-0.06, 4.45, 25.28], [-1.95, 6.35, 25.51], [-10.05, 0.57, 7.23], [-8.04, 6.81, 7.19], [-8.05, 2.3, 7.67], [-10.06, 4.21, 7.66], [-8.04, 2.39, 10.31], [-10.05, 8.68, 10.41], [-10.06, 4.3, 10.42], [-8.05, 6.14, 10.63], [-10.06, 4.25, 13.2], [-8.04, 1.65, 13.43], [-8.04, 6.1, 13.43], [-10.06, 7.96, 13.66], [-8.04, 6.06, 16.18], [-10.06, 3.46, 16.41], [-10.06, 7.92, 16.41], [-8.04, 0.86, 16.63], [-10.06, 7.88, 19.15], [-8.04, 5.28, 19.38], [-8.04, 0.82, 19.38], [-10.06, 2.68, 19.61], [-8.03, 0.76, 22.15], [-10.07, 7.04, 22.29], [-10.03, 2.64, 22.43], [-8.02, 4.49, 22.7], [-10.1, 2.53, 25.19], [-11.97, 8.86, 25.31], [-8.16, 4.34, 25.63], [-10.08, 6.18, 25.24], [-11.39, 5.88, 46.57], [-10.99, 2.61, 46.57], [-0.63, 2.02, 45.54], [-9.68, 2.02, 45.77], [-11.72, 7.42, 44.8], [-10.67, 1.09, 44.79], [-9.24, 7.84, 44.08], [-1.07, 0.67, 44.07], [-11.19, 8.7, 43.24], [-11.19, 4.25, 43.21], [-9.25, 0.62, 42.34], [-1.06, 7.88, 42.34], [-11.62, 1.19, 41.71], [-10.76, 7.3, 41.71], [-9.68, 2.02, 40.82], [-0.63, 2.02, 40.83], [-11.63, 2.85, 39.94], [-10.76, 5.64, 39.94], [-0.2, 7.87, 39.3], [-10.12, 0.62, 39.31], [-11.19, 4.25, 38.42], [-11.19, 8.7, 38.42], [-0.2, 0.62, 37.54], [-10.12, 7.87, 37.54], [-11.62, 5.64, 36.9], [-10.76, 2.85, 36.9], [-9.68, 6.48, 36.02], [-9.68, 2.02, 36.02], [-11.63, 7.3, 35.14], [-10.76, 1.19, 35.14], [-9.25, 7.87, 34.5], [-1.07, 0.62, 34.5], [-11.19, 8.7, 33.62], [-11.19, 4.25, 33.62], [-9.24, 0.61, 32.73], [-1.08, 7.87, 32.71], [-11.61, 1.23, 32.14], [-10.78, 7.32, 32.08], [-9.7, 2.01, 31.28], [-0.66, 1.98, 31.26], [-11.72, 2.84, 30.32], [-10.76, 5.63, 30.38], [-0.1, 7.73, 29.57], [-10.2, 0.68, 29.77], [-8.14, 8.72, 28.98], [-11.17, 8.76, 28.73], [-0.38, 0.53, 27.96], [-9.85, 8.28, 27.84], [-2.34, 1.42, 46.57], [-1.94, 7.07, 46.57], [-3.65, 6.47, 45.54], [-0.63, 6.48, 45.77], [-2.67, 2.96, 44.8], [-1.61, 5.54, 44.79], [-0.19, 3.38, 44.08], [-4.09, 5.12, 44.07], [-2.14, 4.25, 43.24], [-2.14, 8.7, 43.21], [-0.2, 5.07, 42.34], [-4.08, 3.42, 42.34], [-2.57, 5.65, 41.71], [-1.71, 2.84, 41.71], [-0.63, 6.48, 40.82], [-3.65, 6.47, 40.83], [-2.58, 7.3, 39.94], [-1.71, 1.19, 39.94], [-3.22, 3.42, 39.3], [-1.07, 5.08, 39.31], [-2.14, 8.7, 38.42], [-2.14, 4.25, 38.42], [-3.22, 5.08, 37.54], [-1.06, 3.41, 37.54], [-2.57, 1.19, 36.9], [-1.71, 7.31, 36.9], [-0.63, 2.02, 36.02], [-0.63, 6.47, 36.02], [-2.58, 2.85, 35.14], [-1.71, 5.64, 35.14], [-0.2, 3.42, 34.5], [-4.08, 5.08, 34.5], [-2.14, 4.25, 33.62], [-2.14, 8.7, 33.62], [-0.2, 5.07, 32.71], [-4.09, 3.44, 32.7], [-2.57, 5.6, 32.03], [-1.72, 2.81, 32.14], [-0.65, 6.47, 31.2], [-3.67, 6.42, 31.16], [-2.58, 7.28, 30.31], [-1.68, 0.99, 30.49], [-2.79, 3.14, 29.64], [-1.12, 5.16, 29.55], [-11.22, 4.25, 28.96], [-2.07, 4.15, 28.6], [-3.44, 4.52, 27.73], [-0.72, 3.77, 27.66], [-5.36, 5.88, 46.57], [-4.95, 2.61, 46.57], [-6.66, 2.02, 45.54], [-3.65, 2.02, 45.77], [-5.68, 7.42, 44.8], [-4.63, 1.09, 44.79], [-3.21, 7.84, 44.08], [-7.11, 0.67, 44.07], [-5.16, 8.7, 43.24], [-5.16, 4.25, 43.21], [-3.22, 0.62, 42.34], [-7.1, 7.88, 42.34], [-5.59, 1.19, 41.71], [-4.73, 7.3, 41.71], [-3.65, 2.02, 40.82], [-6.67, 2.02, 40.83], [-5.59, 2.85, 39.94], [-4.72, 5.64, 39.94], [-6.24, 7.87, 39.3], [-4.08, 0.62, 39.31], [-5.16, 4.25, 38.42], [-5.16, 8.7, 38.42], [-6.24, 0.62, 37.54], [-4.08, 7.87, 37.54], [-5.59, 5.64, 36.9], [-4.73, 2.85, 36.9], [-3.65, 6.48, 36.02], [-3.65, 2.02, 36.02], [-5.59, 7.3, 35.14], [-4.72, 1.19, 35.14], [-3.22, 7.87, 34.5], [-7.1, 0.62, 34.5], [-5.16, 8.7, 33.62], [-5.16, 4.25, 33.62], [-3.24, 0.61, 32.73], [-7.09, 7.88, 32.72], [-5.58, 1.23, 32.05], [-4.73, 7.25, 32.05], [-3.63, 2.05, 31.18], [-6.62, 2.1, 31.17], [-5.59, 2.94, 30.23], [-4.71, 5.59, 30.22], [-6.17, 7.81, 29.7], [-4.15, 0.7, 29.66], [-2.12, 8.7, 28.92], [-5.15, 8.69, 28.71], [-6.44, 0.36, 27.85], [-3.85, 8.11, 27.88], [-8.37, 1.42, 46.57], [-7.97, 7.07, 46.57], [-9.68, 6.47, 45.54], [-6.66, 6.48, 45.77], [-8.7, 2.96, 44.8], [-7.65, 5.54, 44.79], [-6.23, 3.38, 44.08], [-10.12, 5.12, 44.07], [-8.17, 4.25, 43.24], [-8.17, 8.7, 43.21], [-6.24, 5.07, 42.34], [-10.11, 3.42, 42.34], [-8.6, 5.65, 41.71], [-7.75, 2.84, 41.71], [-6.67, 6.48, 40.82], [-9.68, 6.47, 40.83], [-8.61, 7.3, 39.94], [-7.74, 1.19, 39.94], [-9.25, 3.42, 39.3], [-7.1, 5.08, 39.31], [-8.18, 8.7, 38.42], [-8.18, 4.25, 38.42], [-9.25, 5.08, 37.54], [-7.1, 3.41, 37.54], [-8.61, 1.19, 36.9], [-7.74, 7.31, 36.9], [-6.67, 2.02, 36.02], [-6.67, 6.47, 36.02], [-8.61, 2.85, 35.14], [-7.74, 5.64, 35.14], [-6.24, 3.42, 34.5], [-10.12, 5.08, 34.5], [-8.18, 4.25, 33.62], [-8.18, 8.7, 33.62], [-6.23, 5.07, 32.72], [-10.11, 3.43, 32.73], [-8.61, 5.66, 32.11], [-7.73, 2.88, 32.07], [-6.66, 6.47, 31.23], [-9.69, 6.49, 31.25], [-8.62, 7.33, 30.37], [-7.73, 1.24, 30.32], [-9.31, 3.38, 29.77], [-7.24, 5.15, 29.64], [-5.41, 4.41, 28.63], [-8.29, 4.2, 28.81], [-9.48, 4.81, 27.87], [-7.21, 3.43, 27.9]], "relaxed_positions_A": [[-6.03, 0.57, 7.23], [-4.02, 6.81, 7.19], [-4.02, 2.3, 7.67], [-6.03, 4.21, 7.66], [-4.02, 2.39, 10.31], [-6.03, 8.68, 10.41], [-6.03, 4.3, 10.42], [-4.02, 6.14, 10.63], [-6.03, 4.25, 13.2], [-4.02, 1.65, 13.43], [-4.02, 6.1, 13.43], [-6.03, 7.96, 13.66], [-4.02, 6.06, 16.18], [-6.03, 3.46, 16.41], [-6.03, 7.92, 16.41], [-4.02, 0.86, 16.63], [-6.03, 7.88, 19.15], [-4.02, 5.28, 19.38], [-4.02, 0.82, 19.38], [-6.03, 2.68, 19.61], [-4.04, 0.76, 22.1], [-6.06, 7.09, 22.34], [-6.02, 2.67, 22.4], [-4.01, 4.55, 22.59], [-5.93, 2.67, 25.1], [-8.06, 8.9, 25.33], [-3.85, 4.45, 25.3], [-6.0, 5.94, 26.57], [-2.01, 0.57, 7.23], [-12.06, 6.81, 7.19], [-0.0, 2.3, 7.67], [-2.01, 4.21, 7.66], [-12.07, 2.39, 10.31], [-2.01, 8.68, 10.41], [-2.01, 4.3, 10.42], [-0.0, 6.14, 10.63], [-2.01, 4.25, 13.2], [0.0, 1.65, 13.43], [0.0, 6.1, 13.43], [-2.01, 7.96, 13.66], [0.0, 6.06, 16.18], [-2.01, 3.46, 16.41], [-2.01, 7.92, 16.41], [0.0, 0.86, 16.63], [-2.01, 7.88, 19.15], [0.0, 5.28, 19.38], [0.0, 0.82, 19.38], [-2.01, 2.68, 19.61], [-12.05, 0.78, 22.11], [-1.96, 7.1, 22.35], [-2.02, 2.6, 22.33], [-0.02, 4.42, 22.51], [-2.06, 2.52, 25.03], [-4.14, 8.88, 25.24], [-0.05, 4.45, 25.18], [-1.94, 6.32, 25.53], [-10.05, 0.57, 7.23], [-8.04, 6.81, 7.19], [-8.05, 2.3, 7.67], [-10.06, 4.21, 7.66], [-8.04, 2.39, 10.31], [-10.05, 8.68, 10.41], [-10.06, 4.3, 10.42], [-8.05, 6.14, 10.63], [-10.06, 4.25, 13.2], [-8.04, 1.65, 13.43], [-8.04, 6.1, 13.43], [-10.06, 7.96, 13.66], [-8.04, 6.06, 16.18], [-10.06, 3.46, 16.41], [-10.06, 7.92, 16.41], [-8.04, 0.86, 16.63], [-10.06, 7.88, 19.15], [-8.04, 5.28, 19.38], [-8.04, 0.82, 19.38], [-10.06, 2.68, 19.61], [-8.03, 0.78, 22.15], [-10.06, 7.04, 22.25], [-10.03, 2.62, 22.38], [-8.03, 4.47, 22.73], [-10.1, 2.54, 25.23], [-11.98, 8.85, 25.25], [-8.17, 4.34, 25.53], [-10.11, 6.17, 25.24], [-11.4, 5.86, 46.49], [-11.0, 2.59, 46.5], [-0.64, 2.0, 45.47], [-9.69, 2.0, 45.69], [-11.72, 7.4, 44.73], [-10.67, 1.07, 44.72], [-9.25, 7.82, 44.0], [-1.08, 0.65, 43.99], [-11.2, 8.69, 43.16], [-11.2, 4.23, 43.13], [-9.26, 0.6, 42.26], [-1.07, 7.86, 42.27], [-11.63, 1.18, 41.63], [-10.77, 7.28, 41.63], [-9.69, 2.0, 40.75], [-0.64, 2.0, 40.75], [-11.63, 2.83, 39.87], [-10.77, 5.63, 39.87], [-0.21, 7.85, 39.23], [-10.13, 0.6, 39.23], [-11.2, 4.23, 38.35], [-11.2, 8.68, 38.34], [-0.21, 0.61, 37.47], [-10.12, 7.85, 37.46], [-11.63, 5.62, 36.83], [-10.77, 2.84, 36.82], [-9.69, 6.46, 35.94], [-9.69, 2.0, 35.95], [-11.63, 7.29, 35.06], [-10.77, 1.17, 35.06], [-9.26, 7.85, 34.42], [-1.08, 0.6, 34.42], [-11.2, 8.69, 33.54], [-11.2, 4.23, 33.54], [-9.25, 0.61, 32.67], [-1.08, 7.85, 32.65], [-11.61, 1.2, 32.08], [-10.78, 7.31, 32.03], [-9.71, 1.99, 31.19], [-0.67, 1.97, 31.19], [-11.72, 2.84, 30.27], [-10.78, 5.6, 30.33], [-0.1, 7.72, 29.53], [-10.21, 0.66, 29.71], [-8.16, 8.71, 28.9], [-11.18, 8.73, 28.67], [-0.4, 0.51, 27.91], [-9.87, 8.24, 27.79], [-2.35, 1.4, 46.49], [-1.95, 7.05, 46.5], [-3.65, 6.46, 45.47], [-0.64, 6.46, 45.69], [-2.67, 2.95, 44.73], [-1.62, 5.52, 44.72], [-0.2, 3.36, 44.0], [-4.1, 5.1, 43.99], [-2.15, 4.23, 43.16], [-2.15, 8.69, 43.13], [-0.21, 5.05, 42.26], [-4.09, 3.4, 42.27], [-2.58, 5.63, 41.63], [-1.72, 2.83, 41.63], [-0.64, 6.46, 40.75], [-3.66, 6.46, 40.75], [-2.58, 7.29, 39.87], [-1.72, 1.17, 39.87], [-3.23, 3.4, 39.23], [-1.08, 5.06, 39.23], [-2.15, 8.69, 38.35], [-2.15, 4.23, 38.34], [-3.23, 5.06, 37.47], [-1.07, 3.4, 37.46], [-2.58, 1.17, 36.83], [-1.72, 7.29, 36.82], [-0.64, 2.0, 35.94], [-0.64, 6.46, 35.95], [-2.58, 2.83, 35.06], [-1.72, 5.63, 35.06], [-0.21, 3.4, 34.42], [-4.09, 5.06, 34.42], [-2.15, 4.23, 33.54], [-2.15, 8.68, 33.54], [-0.21, 5.06, 32.65], [-4.09, 3.41, 32.65], [-2.59, 5.58, 31.97], [-1.71, 2.79, 32.1], [-0.66, 6.44, 31.12], [-3.68, 6.39, 31.09], [-2.58, 7.26, 30.26], [-1.69, 0.97, 30.44], [-2.76, 3.14, 29.62], [-1.13, 5.16, 29.47], [-11.22, 4.24, 28.86], [-2.08, 4.13, 28.54], [-3.46, 4.46, 27.69], [-0.73, 3.72, 27.63], [-5.37, 5.86, 46.49], [-4.96, 2.59, 46.5], [-6.67, 2.0, 45.47], [-3.66, 2.0, 45.69], [-5.69, 7.4, 44.73], [-4.64, 1.07, 44.72], [-3.22, 7.82, 44.0], [-7.11, 0.65, 43.99], [-5.17, 8.69, 43.16], [-5.17, 4.23, 43.13], [-3.23, 0.6, 42.26], [-7.1, 7.86, 42.27], [-5.6, 1.18, 41.63], [-4.74, 7.28, 41.63], [-3.66, 2.0, 40.75], [-6.68, 2.0, 40.75], [-5.6, 2.83, 39.87], [-4.73, 5.63, 39.87], [-6.24, 7.85, 39.23], [-4.09, 0.6, 39.23], [-5.17, 4.23, 38.35], [-5.17, 8.68, 38.34], [-6.24, 0.61, 37.47], [-4.09, 7.85, 37.46], [-5.6, 5.62, 36.83], [-4.74, 2.84, 36.82], [-3.66, 6.46, 35.94], [-3.66, 2.0, 35.95], [-5.6, 7.29, 35.06], [-4.73, 1.17, 35.06], [-3.23, 7.85, 34.42], [-7.11, 0.6, 34.42], [-5.17, 8.69, 33.54], [-5.17, 4.23, 33.54], [-3.26, 0.6, 32.67], [-7.1, 7.86, 32.66], [-5.6, 1.21, 32.0], [-4.73, 7.23, 32.0], [-3.64, 2.04, 31.1], [-6.63, 2.08, 31.11], [-5.59, 2.91, 30.17], [-4.73, 5.57, 30.16], [-6.18, 7.79, 29.64], [-4.16, 0.68, 29.61], [-2.13, 8.68, 28.85], [-5.17, 8.68, 28.66], [-6.45, 0.37, 27.82], [-3.87, 8.09, 27.84], [-8.38, 1.4, 46.49], [-7.98, 7.05, 46.5], [-9.69, 6.46, 45.47], [-6.67, 6.46, 45.69], [-8.71, 2.95, 44.73], [-7.66, 5.52, 44.72], [-6.24, 3.36, 44.0], [-10.13, 5.1, 43.99], [-8.18, 4.23, 43.16], [-8.18, 8.69, 43.13], [-6.25, 5.05, 42.26], [-10.12, 3.4, 42.27], [-8.61, 5.63, 41.63], [-7.75, 2.83, 41.63], [-6.67, 6.46, 40.75], [-9.69, 6.46, 40.75], [-8.62, 7.29, 39.87], [-7.75, 1.17, 39.87], [-9.26, 3.4, 39.23], [-7.11, 5.06, 39.23], [-8.18, 8.69, 38.35], [-8.18, 4.23, 38.34], [-9.26, 5.06, 37.47], [-7.11, 3.4, 37.46], [-8.61, 1.17, 36.83], [-7.75, 7.29, 36.82], [-6.67, 2.0, 35.94], [-6.68, 6.46, 35.95], [-8.62, 2.83, 35.06], [-7.75, 5.63, 35.06], [-6.24, 3.4, 34.42], [-10.13, 5.06, 34.42], [-8.18, 4.23, 33.54], [-8.18, 8.68, 33.54], [-6.24, 5.06, 32.66], [-10.12, 3.41, 32.67], [-8.62, 5.64, 32.05], [-7.73, 2.88, 32.0], [-6.67, 6.45, 31.15], [-9.7, 6.46, 31.18], [-8.62, 7.31, 30.3], [-7.75, 1.21, 30.28], [-9.32, 3.34, 29.69], [-7.25, 5.12, 29.61], [-5.43, 4.4, 28.52], [-8.3, 4.2, 28.75], [-9.48, 4.86, 27.85], [-7.22, 3.43, 27.83]], "largest_force_eV_per_A": 0.064}, "run_times": ["structure search with the learned potential PET-MAD and D3 (276 atoms): 971 s on 16 vCPUs (AMD EPYC).", "r²SCAN+rVV10 potentials and edges of a bulk crystal in our DFT code, 2 runs (4 to 12 atoms): 5 s each on 16 vCPUs (AMD EPYC).", "HSE06 band edges of a bulk crystal in our DFT code (4 atoms): 28 s on 16 vCPUs (Intel Xeon).", "HSE06 band edges of a bulk crystal in our DFT code (12 atoms): 9 s on 16 vCPUs (AMD EPYC).", "r²SCAN+rVV10 relaxation of a slab in our DFT code, 3 runs (84 to 276 atoms): 65 to 1,122 s each on 16 vCPUs (AMD EPYC).", "r²SCAN+rVV10 single point of a slab in our DFT code (276 atoms): 301 s on 60 vCPUs (Intel Xeon).", "r²SCAN+rVV10 single point of a slab in our DFT code, 2 runs (84 to 192 atoms): 47 to 272 s each on 16 vCPUs (AMD EPYC, Intel Xeon)."]}